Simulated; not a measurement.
{"series": "Reactions of Cu(hfac) in the gas: oxidative addition", "what_changes": "the other molecule", "about": "These values are gathered from the members' own records, and the series may have further members that aren't given here. A pair of members is compared in the methods that have both. The methods disagree on it if two put it in opposite orders, each by more than any stated margin, and it's otherwise too close to tell if one is within that margin. Signs are counted likewise. A percentage is null where the mean size is within the margin. Agreement between methods doesn't show that they're right.", "quantities": [{"quantity": "the reaction's enthalpy at 298 K, in kJ/mol", "methods_and_checks": ["Single points in def2-TZVPD in PySCF, on ωB97X-D3(BJ) structures (or in a few cases ωB97X-V's) that the learned potential OrbMol-v2 proposed, with harmonic thermal terms. Each is one reaction of free molecules in the gas, which was listed by rule, and the pair may react faster in another way. Against measurements on small molecules, ωB97M-V missed three of our five marks. Its reaction enthalpies are off by 7 kJ/mol on average (8%) in 27 cases with no transition metal, which passed, and by 20 (24%) in 14 with one, which missed. Its 16 rates of abstraction are off threefold on average, which passed. Its 12 other rates are off twentyfold, and their changes between like cases by 106%, which missed. The worst are its only two of transition metals: Ti(NMe2)4 with NH3 is ten million times too slow, for no known reason, and Fe(CO)4 with H2, which changes spin, 20,000 times too fast. Its 20 activation energies are off by 7 kJ/mol (42%), which missed. In that order CCSD(T), which lacks that Ti case, is off by 6%, 16%, elevenfold, eightfold and 21%. Four more cases have no calculated rate. Nearly all the rates are of silanes and germanes, and none is of Mo, W, Ru, Rh or Ir, nor of an exchange between centres, a silylation, an addition to an oxo or a transfer of O."], "members": [{"member": "Cu(hfac) + CH3CH2I → Cu(C2H5)(hfac)I (hfac is hexafluoroacetylacetonate, C5HO2F6)", "note": "Its own record has doubts.", "ωB97M-V": -39.3, "PW6B95-D3(BJ)": -54.4, "PBE0-D3(BJ)": -60.4, "r²SCAN-D4": -120.0}, {"member": "Cu(hfac) + CH3OH → CuH(CH3O)(hfac) (hfac is hexafluoroacetylacetonate, C5HO2F6)", "note": "Its own record has doubts.", "ωB97M-V": 126.9, "PW6B95-D3(BJ)": 121.8, "PBE0-D3(BJ)": 110.5, "r²SCAN-D4": 35.8}, {"member": "Cu(hfac) + H2O → CuH(hfac)(OH) (hfac is hexafluoroacetylacetonate, C5HO2F6)", "note": "Its own record has doubts.", "ωB97M-V": 122.9, "PW6B95-D3(BJ)": 119.6, "PBE0-D3(BJ)": 108.4, "r²SCAN-D4": 37.3}, {"member": "Cu(hfac) + N2H4 → Cu(hfac)(NH2)2 (hfac is hexafluoroacetylacetonate, C5HO2F6)", "note": "Its own record has doubts.", "ωB97M-V": -5.7, "PW6B95-D3(BJ)": -18.7, "PBE0-D3(BJ)": -26.5, "r²SCAN-D4": -117.5}, {"member": "Cu(hfac) + Si2H6 → Cu(SiH3)2(hfac) (hfac is hexafluoroacetylacetonate, C5HO2F6)", "note": "Its own record has doubts.", "ωB97M-V": -80.3, "PW6B95-D3(BJ)": -83.0, "PBE0-D3(BJ)": -88.8, "r²SCAN-D4": -124.5}], "agreement": {"margin": 4.0, "all methods": {"on_each_member's_sign": {"agree": 5, "disagree": 0}, "on_each_pair's_order": {"agree": 8, "disagree": 0, "too_close_to_tell": 2}}, "PW6B95-D3(BJ) against ωB97M-V": {"on_each_member's_sign": {"agree": 5, "disagree": 0}, "on_each_pair's_order": {"agree": 9, "disagree": 0, "too_close_to_tell": 1}, "mean_difference": -7.84, "mean_absolute_difference_as_percent_of_the_mean_size": 10.5, "mean_absolute_difference_in_changes_between_members_as_percent_of_their_mean_size": 6.0}, "PBE0-D3(BJ) against ωB97M-V": {"on_each_member's_sign": {"agree": 5, "disagree": 0}, "on_each_pair's_order": {"agree": 9, "disagree": 0, "too_close_to_tell": 1}, "mean_difference": -16.3, "mean_absolute_difference_as_percent_of_the_mean_size": 21.7, "mean_absolute_difference_in_changes_between_members_as_percent_of_their_mean_size": 5.5}, "r²SCAN-D4 against ωB97M-V": {"on_each_member's_sign": {"agree": 5, "disagree": 0}, "on_each_pair's_order": {"agree": 8, "disagree": 0, "too_close_to_tell": 2}, "mean_difference": -82.7, "mean_absolute_difference_as_percent_of_the_mean_size": 110.2, "mean_absolute_difference_in_changes_between_members_as_percent_of_their_mean_size": 25.3}}}, {"quantity": "the enthalpy of the fastest path's highest saddle over the free reactants at 298 K, in kJ/mol", "methods_and_checks": ["Single points in def2-TZVPD in PySCF, on ωB97X-D3(BJ) structures (or in a few cases ωB97X-V's) that the learned potential OrbMol-v2 proposed, with harmonic thermal terms. Each is one reaction of free molecules in the gas, which was listed by rule, and the pair may react faster in another way. Against measurements on small molecules, ωB97M-V missed three of our five marks. Its reaction enthalpies are off by 7 kJ/mol on average (8%) in 27 cases with no transition metal, which passed, and by 20 (24%) in 14 with one, which missed. Its 16 rates of abstraction are off threefold on average, which passed. Its 12 other rates are off twentyfold, and their changes between like cases by 106%, which missed. The worst are its only two of transition metals: Ti(NMe2)4 with NH3 is ten million times too slow, for no known reason, and Fe(CO)4 with H2, which changes spin, 20,000 times too fast. Its 20 activation energies are off by 7 kJ/mol (42%), which missed. In that order CCSD(T), which lacks that Ti case, is off by 6%, 16%, elevenfold, eightfold and 21%. Four more cases have no calculated rate. Nearly all the rates are of silanes and germanes, and none is of Mo, W, Ru, Rh or Ir, nor of an exchange between centres, a silylation, an addition to an oxo or a transfer of O."], "members": [{"member": "Cu(hfac) + CH3CH2I → Cu(C2H5)(hfac)I (hfac is hexafluoroacetylacetonate, C5HO2F6)", "note": "Its own record has doubts.", "ωB97M-V": -30.3, "PW6B95-D3(BJ)": -44.2, "PBE0-D3(BJ)": -48.0, "r²SCAN-D4": -93.6}, {"member": "Cu(hfac) + CH3OH → CuH(CH3O)(hfac) (hfac is hexafluoroacetylacetonate, C5HO2F6)", "note": "Its own record has doubts.", "ωB97M-V": 124.3, "PW6B95-D3(BJ)": 119.5, "PBE0-D3(BJ)": 108.2, "r²SCAN-D4": 34.6}, {"member": "Cu(hfac) + H2O → CuH(hfac)(OH) (hfac is hexafluoroacetylacetonate, C5HO2F6)", "note": "Its own record has doubts.", "ωB97M-V": 120.3, "PW6B95-D3(BJ)": 117.6, "PBE0-D3(BJ)": 106.8, "r²SCAN-D4": 39.6}, {"member": "Cu(hfac) + N2H4 → Cu(hfac)(NH2)2 (hfac is hexafluoroacetylacetonate, C5HO2F6)", "note": "Its own record has doubts.", "ωB97M-V": 33.9, "PW6B95-D3(BJ)": 21.3, "PBE0-D3(BJ)": 16.3, "r²SCAN-D4": -50.1}, {"member": "Cu(hfac) + Si2H6 → Cu(SiH3)2(hfac) (hfac is hexafluoroacetylacetonate, C5HO2F6)", "note": "Its own record has doubts.", "ωB97M-V": -80.2, "PW6B95-D3(BJ)": -86.5, "PBE0-D3(BJ)": -91.4, "r²SCAN-D4": -122.3}], "agreement": {"margin": 4.0, "all methods": {"on_each_member's_sign": {"agree": 4, "disagree": 1}, "on_each_pair's_order": {"agree": 9, "disagree": 0, "too_close_to_tell": 1}}, "PW6B95-D3(BJ) against ωB97M-V": {"on_each_member's_sign": {"agree": 5, "disagree": 0}, "on_each_pair's_order": {"agree": 9, "disagree": 0, "too_close_to_tell": 1}, "mean_difference": -8.06, "mean_absolute_difference_as_percent_of_the_mean_size": 10.4, "mean_absolute_difference_in_changes_between_members_as_percent_of_their_mean_size": 5.4}, "PBE0-D3(BJ) against ωB97M-V": {"on_each_member's_sign": {"agree": 5, "disagree": 0}, "on_each_pair's_order": {"agree": 9, "disagree": 0, "too_close_to_tell": 1}, "mean_difference": -15.2, "mean_absolute_difference_as_percent_of_the_mean_size": 19.6, "mean_absolute_difference_in_changes_between_members_as_percent_of_their_mean_size": 3.1}, "r²SCAN-D4 against ωB97M-V": {"on_each_member's_sign": {"agree": 4, "disagree": 1}, "on_each_pair's_order": {"agree": 9, "disagree": 0, "too_close_to_tell": 1}, "mean_difference": -72.0, "mean_absolute_difference_as_percent_of_the_mean_size": 92.5, "mean_absolute_difference_in_changes_between_members_as_percent_of_their_mean_size": 20.7}}}]}